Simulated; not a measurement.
{"material": "R-3m RbPrSe₂(0001) on I4/mmm Bi₂O₂Se(101)", "family": "junctions of semiconductors and insulators", "design": {"substrate": "Bi2O2Se", "film": "RbPrSe2", "fit": 1}, "method": "One abrupt interface between two stoichiometric slabs in vacuum, at 0 K, with the film strained to the substrate. Indices are on the axes of each space group's standard setting. Each crystal was relaxed beforehand in r²SCAN+rVV10 in VASP. The learned potential PET-MAD ranked its faces and endings, and with D3 chose the arrangement, and but for magnetic metals and some other magnets set the film's thinning and inner displacements and each slab's far face, which DFT holds as they are. r²SCAN+rVV10 in our DFT code (PAW, 480 eV, dipole correction) relaxed up to 6 Å on each side of the interface, and the same atoms of each slab alone, for up to three pairs of endings. The values are those of the pair with the highest work of separation less the cost of its two cuts, which is the potential's less what the bare slabs gain in DFT. Band edges are those of the unstrained bulk crystals in HSE06, plus any spin–orbit shift, lined up by the atoms' potentials in each slab's middle, and followed to the interface along any field there. The spin–orbit shifts of Bi₂O₂Se are HSE06's own, on that build. They're how far the whole zone's edges move, against the mean potential, when the coupling is turned on. The spin–orbit shifts of RbPrSe₂ are from r²SCAN in VASP.", "check_against_measurements": {"summary": "The valence offsets were compared with published measurements on 103 pairs, whatever face was measured, and the conduction offsets on 40, many of them derived from measured gaps. They were 0.91 and 0.93 eV off (root mean square). Half of the valence offsets were within 0.38 eV, but 19 missed by over 1 eV, and the worst by 3.9 eV. Sorted afterwards, those with a face that is said to be made neutral by a partly filled plane, or with a warning of a field, did no better than predicting no change, and those with a gap of over 6 eV were about 1.2 eV off. The work and the dipole are unchecked. About a fifth of the library was added after this comparison: most of its magnets, ordered alloys and semimetals, every crystal of over 24 atoms, and those with Pr, Nd or a noble gas.", "properties": {"valence offset": {"bar": "missed, with a mean error in a change of 0.92 eV, against a bar of 0.35 and 1.76 for predicting no change", "least_change_taken_as_resolved": "0.95 eV"}, "conduction offset": {"bar": "missed, with a mean error in a change of 0.70 eV, against a bar of 0.35 and 1.42 for predicting no change", "least_change_taken_as_resolved": "0.95 eV"}}}, "known_limit": "Our DFT code often warns that a k-mesh, which is shifted off Γ, lacks the crystal's symmetry. For 107 bulk crystals with that warning, the HSE06 gaps were within 0.1 eV of VASP's. Its effect on the slabs is untested.", "warnings": ["The 4f electrons of Pr are held in the core, as for a trivalent atom, by pslibrary's PAW files with an added f projector that was set by agreement with VASP.", "In real RbPrSe₂, 4f levels can lie inside this gap, which may then be narrower, and neither code has them.", "Nothing tests how far the two crystals would react in time, or whether this interface could be grown. Other faces, endings or oxygen contents can give very different values."], "caution": "Some of these results are doubtful; see the notes after them.", "substrate": {"formula": "Bi2O2Se", "space_group": "I4/mmm", "lattice_lengths_A": [3.884, 3.884, 12.224], "face": "(101)", "cells_in_the_ending": 1, "outer_planes_before_relaxing": "Bi, O at 0.4 Å, Se at 1.3 Å, O at 2.2 Å", "on_the_relaxed_bare_face": "each element's outermost atom lies at a depth of 0.0 Å for Bi, 0.2 Å for O and 1.1 Å for Se", "hse06_gap_eV": 0.86, "r2scan_rvv10_gap_without_spin_orbit_coupling_eV": 0.85, "spin_orbit_coupling_included": true, "bare_ionisation_energy_eV": 4.83, "bare_electron_affinity_eV": 3.97}, "film": {"formula": "RbPrSe2", "space_group": "R-3m", "lattice_lengths_A": [4.378, 4.378, 23.768], "face": "(0001)", "cells_in_the_ending": 2, "outer_planes_before_relaxing": "Rb, Se₂ at 2.3 Å", "on_the_relaxed_bare_face": "each element's outermost atom lies at a depth of 0.0 Å for Rb, 2.0 Å for Se and 3.6 Å for Pr", "note": "The lattice lengths are the unstrained crystal's, and the bare levels the strained film's.", "hse06_gap_eV": 2.51, "r2scan_rvv10_gap_without_spin_orbit_coupling_eV": 2.19, "spin_orbit_coupling_included": true, "bare_ionisation_energy_eV": 2.3, "bare_electron_affinity_eV": -0.22}, "fit": "6 cells of RbPrSe₂(0001) on 4 of Bi₂O₂Se(101), with [2-1-10] along [13-1], in 99.6 Å² and 192 atoms; the film is strained by +2.1% and −1.9% in the plane and +0.0% along its normal", "values": {"valence_offset_eV": null, "conduction_offset_eV": null, "work_of_separation_J_per_m2": 0.25, "shortest_distance_across_A": 2.82, "interface_dipole_eV": null, "alignment": null}, "standard_errors": {"valence_offset_eV": null, "conduction_offset_eV": null, "interface_dipole_eV": null}, "definitions": {"valence_offset_eV": "The film's valence edge less the substrate's.", "conduction_offset_eV": "The film's conduction edge less the substrate's.", "work_of_separation_J_per_m2": "The energy to part the interface into two relaxed slabs, with the film still strained.", "shortest_distance_across_A": "The shortest distance between an atom of the substrate and one of the film.", "interface_dipole_eV": "How far joining raises the film's levels against the substrate's, from where a common vacuum level puts them.", "standard_errors": "Rough allowances for tied endings, a field in a slab, charge in r²SCAN's bands or a semimetal's gap on the k-mesh. They aren't statistical, and leave out the method's own error."}, "search": ["the learned potential PET-MAD, with D3's dispersion, relaxed 32 placings, and has a work of separation of 0.39 J/m² for this one", "Bi₂O₂Se ends, before relaxing and in one cell of its face, in Bi, O at 0.4 Å, Se at 1.3 Å, O at 2.2 Å", "RbPrSe₂(0001) is made neutral by a partly filled outer plane, and ends, before relaxing and in 2 cells of its face, in Rb, Se₂ at 2.3 Å", "the potential has no spin, and was given La in place of Pr"], "other_endings": [], "bonding": "shortest distance across 2.82 Å (Rb–O, the film's atom first); contacts within 1.17 times their covalent radii and 0.7 Å of both atoms' shortest: Rb–O 2.0 per nm² at 2.82–2.91 Å, Rb–Bi 3.0 per nm² at 3.41–4.00 Å, Rb–Se 1.0 per nm² at 3.54 Å", "structure": {"cell_A": [[-5.827, 6.413, 0.0], [-9.711, -6.413, 0.0], [0.0, 0.0, 60.48]], "symbols": "Bi O Se O Bi Bi O Se O Bi Bi O Se O Bi Bi O Se O Bi Bi O Se O Bi Bi O Se O Bi Bi O Se O Bi Bi O Se O Bi Bi O Se O Bi Bi O Se O Bi Bi O Se O Bi Bi O Se O Bi Bi O Se O Bi Bi O Se O Bi Bi O Se O Bi Bi O Se O Bi Bi O Se O Bi Bi O Se O Bi Bi O Se O Bi Bi O Se O Bi Bi O Se O Bi Bi O Se O Bi Bi O Se O Bi Bi O Se O Bi Rb Se Se Pr Pr Se Se Rb Rb Se Se Pr Pr Se Se Rb Rb Se Se Pr Pr Se Se Rb Rb Se Se Pr Pr Se Se Rb Rb Se Se Pr Pr Se Se Rb Rb Se Se Pr Pr Se Se Rb Rb Se Se Pr Pr Se Se Rb Rb Se Se Pr Pr Se Se Rb Rb Se Se Pr Pr Se Se Rb", "substrate_atoms": 120, "positions_from_the_learned_potential_A": [[-11.67, 1.36, 7.1], [-9.71, 2.59, 7.27], [-5.82, -0.58, 8.2], [-11.65, 2.23, 9.08], [-9.71, 3.43, 9.29], [-11.65, 0.46, 10.67], [-9.71, 1.75, 10.96], [-5.83, -1.71, 11.88], [-11.65, 1.2, 12.8], [-9.71, 2.41, 13.19], [-3.88, -0.59, 14.27], [-9.71, 0.62, 14.66], [-5.83, -2.88, 15.58], [-11.65, 0.03, 16.51], [-9.71, 1.23, 16.89], [-3.88, -1.76, 17.98], [-5.83, -0.56, 18.36], [-11.65, 2.35, 19.28], [-3.88, -1.15, 20.21], [-9.71, 0.05, 20.59], [-9.71, 3.48, 21.68], [-5.83, -1.74, 22.06], [-11.66, 1.16, 23.01], [-3.88, -2.28, 23.92], [-5.82, -0.99, 24.19], [-9.67, 2.43, 25.48], [-5.83, -2.82, 25.76], [-11.65, 0.05, 26.84], [-9.71, 3.18, 27.57], [-5.76, -2.08, 27.77], [-7.78, 1.36, 7.1], [-5.83, 2.59, 7.27], [-1.94, -0.58, 8.2], [-7.77, 2.23, 9.08], [-5.83, 3.43, 9.29], [-7.77, 0.46, 10.67], [-5.83, 1.75, 10.96], [-7.77, 4.71, 11.88], [-7.77, 1.2, 12.8], [-5.83, 2.41, 13.19], [-5.83, 5.83, 14.27], [-5.83, 0.62, 14.66], [-7.77, 3.53, 15.58], [-7.77, 0.03, 16.51], [-5.83, 1.23, 16.89], [-5.83, 4.65, 17.98], [-1.94, -0.56, 18.36], [-7.77, 2.35, 19.28], [-5.83, 5.27, 20.21], [-5.83, 0.05, 20.59], [-5.83, 3.48, 21.68], [-7.77, 4.68, 22.06], [-7.77, 1.15, 23.0], [-5.82, 4.14, 23.93], [-1.93, -0.99, 24.17], [-5.83, 2.48, 25.63], [-7.78, 3.66, 25.78], [-7.79, -0.01, 26.7], [-5.85, 3.26, 27.63], [-7.85, 4.58, 27.74], [-3.9, 1.36, 7.1], [-11.66, -3.82, 7.27], [-13.59, -0.58, 8.2], [-3.89, 2.23, 9.08], [-11.66, -2.99, 9.29], [-3.89, 0.46, 10.67], [-1.94, 1.75, 10.96], [-13.6, -1.71, 11.88], [-3.88, 1.2, 12.8], [-11.65, -4.01, 13.19], [-11.65, -0.59, 14.27], [-1.94, 0.62, 14.66], [-3.88, 3.53, 15.58], [-3.88, 0.03, 16.51], [-1.94, 1.23, 16.89], [-11.65, -1.76, 17.98], [-13.6, -0.56, 18.36], [-3.88, 2.35, 19.28], [-11.65, -1.15, 20.21], [-1.94, 0.05, 20.59], [-11.65, -2.94, 21.68], [-13.6, -1.74, 22.06], [-3.89, 1.15, 23.0], [-11.65, -2.29, 23.93], [-13.61, -1.01, 24.17], [-11.63, -3.97, 25.53], [-3.88, 3.64, 25.79], [-3.95, 0.01, 26.77], [-11.63, -3.15, 27.58], [-13.48, -1.87, 27.73], [-9.73, -5.06, 7.1], [-7.77, -3.82, 7.27], [-9.71, -0.58, 8.2], [-9.71, -4.18, 9.08], [-7.77, -2.99, 9.29], [-9.71, -5.95, 10.67], [-7.77, -4.66, 10.96], [-9.71, -1.71, 11.88], [-9.71, -5.21, 12.8], [-7.77, -4.01, 13.19], [-7.77, -0.59, 14.27], [-13.6, 0.62, 14.66], [-9.71, -2.88, 15.58], [-9.71, -6.38, 16.51], [-13.6, 1.23, 16.89], [-7.77, -1.76, 17.98], [-9.71, -0.56, 18.36], [-9.71, -4.06, 19.28], [-7.77, -1.15, 20.21], [-13.6, 0.05, 20.59], [-7.77, -2.94, 21.68], [-9.71, -1.74, 22.06], [-9.72, -5.25, 23.01], [-7.78, -2.28, 23.92], [-9.69, -1.0, 24.17], [-7.78, -3.97, 25.53], [-9.7, -2.77, 25.79], [-9.72, -6.36, 26.8], [-7.77, -3.24, 27.62], [-9.73, -1.89, 27.78], [-5.92, 3.86, 53.38], [-3.53, 3.14, 51.33], [-0.62, -0.06, 51.36], [-8.28, 4.57, 49.72], [-13.74, -0.78, 49.7], [-5.86, 3.85, 48.07], [-11.36, -1.49, 48.07], [-0.59, -0.07, 45.73], [-3.5, 3.14, 45.73], [-13.76, -0.78, 43.39], [-8.26, 4.57, 43.39], [-11.38, -1.49, 41.76], [-5.87, 3.85, 41.76], [-0.57, -0.07, 40.14], [-3.49, 3.14, 40.14], [-8.25, 4.56, 37.8], [-13.75, -0.78, 37.8], [-5.81, 3.86, 35.55], [-11.34, -1.47, 35.51], [-3.38, 3.13, 33.9], [-0.54, -0.07, 33.85], [-8.16, 4.5, 32.32], [-13.65, -0.81, 32.26], [-5.72, 3.65, 30.4], [-8.51, -4.69, 53.38], [-11.95, 1.0, 51.33], [-9.04, -2.2, 51.36], [-10.87, -3.98, 49.72], [-6.62, -2.92, 49.7], [-8.45, -4.7, 48.07], [-10.07, 2.78, 48.07], [-9.0, -2.21, 45.73], [-11.92, 1.0, 45.73], [-6.64, -2.92, 43.39], [-10.85, -3.98, 43.39], [-10.08, 2.78, 41.76], [-8.46, -4.7, 41.76], [-8.99, -2.21, 40.14], [-11.9, 1.0, 40.14], [-10.84, -3.99, 37.8], [-6.63, -2.92, 37.8], [-8.43, -4.7, 35.51], [-10.09, 2.77, 35.56], [-11.87, 1.02, 33.81], [-8.96, -2.2, 33.81], [-10.74, -4.01, 32.26], [-6.56, -2.86, 32.15], [-8.3, -4.84, 29.93], [-7.22, -0.42, 53.38], [-4.83, -1.13, 51.33], [-7.75, 2.08, 51.36], [-9.57, 0.3, 49.72], [-5.33, 1.35, 49.7], [-7.15, -0.43, 48.07], [-2.95, 0.64, 48.07], [-7.71, 2.07, 45.73], [-4.8, -1.14, 45.73], [-5.35, 1.36, 43.39], [-9.56, 0.29, 43.39], [-2.96, 0.64, 41.76], [-7.17, -0.42, 41.76], [-7.69, 2.07, 40.14], [-4.78, -1.14, 40.14], [-9.54, 0.29, 37.8], [-5.33, 1.36, 37.8], [-7.13, -0.47, 35.54], [-2.92, 0.62, 35.54], [-4.73, -1.19, 33.85], [-7.67, 2.06, 33.97], [-9.49, 0.32, 32.32], [-5.24, 1.31, 32.42], [-7.2, 0.1, 30.13]], "relaxed_positions_A": [[-11.67, 1.36, 7.1], [-9.71, 2.59, 7.27], [-5.82, -0.58, 8.2], [-11.65, 2.23, 9.08], [-9.71, 3.43, 9.29], [-11.65, 0.46, 10.67], [-9.71, 1.75, 10.96], [-5.83, -1.71, 11.88], [-11.65, 1.2, 12.8], [-9.71, 2.41, 13.19], [-3.88, -0.59, 14.27], [-9.71, 0.62, 14.66], [-5.83, -2.88, 15.58], [-11.65, 0.03, 16.51], [-9.71, 1.23, 16.89], [-3.88, -1.76, 17.98], [-5.83, -0.56, 18.36], [-11.65, 2.35, 19.28], [-3.88, -1.15, 20.21], [-9.71, 0.05, 20.59], [-9.71, 3.48, 21.68], [-5.83, -1.74, 22.06], [-11.65, 1.15, 22.97], [-3.87, -2.3, 23.91], [-5.83, -1.0, 24.21], [-9.68, 2.44, 25.52], [-5.82, -2.83, 25.78], [-11.63, 0.02, 26.77], [-9.7, 3.19, 27.58], [-5.77, -2.09, 27.82], [-7.78, 1.36, 7.1], [-5.83, 2.59, 7.27], [-1.94, -0.58, 8.2], [-7.77, 2.23, 9.08], [-5.83, 3.43, 9.29], [-7.77, 0.46, 10.67], [-5.83, 1.75, 10.96], [-7.77, 4.71, 11.88], [-7.77, 1.2, 12.8], [-5.83, 2.41, 13.19], [-5.83, 5.83, 14.27], [-5.83, 0.62, 14.66], [-7.77, 3.53, 15.58], [-7.77, 0.03, 16.51], [-5.83, 1.23, 16.89], [-5.83, 4.65, 17.98], [-1.94, -0.56, 18.36], [-7.77, 2.35, 19.28], [-5.83, 5.27, 20.21], [-5.83, 0.05, 20.59], [-5.83, 3.48, 21.68], [-7.77, 4.68, 22.06], [-7.77, 1.14, 22.97], [-5.82, 4.13, 23.92], [-1.94, -1.0, 24.18], [-5.84, 2.48, 25.66], [-7.78, 3.65, 25.8], [-7.76, -0.04, 26.7], [-5.85, 3.27, 27.64], [-7.86, 4.57, 27.79], [-3.9, 1.36, 7.1], [-11.66, -3.82, 7.27], [-13.59, -0.58, 8.2], [-3.89, 2.23, 9.08], [-11.66, -2.99, 9.29], [-3.89, 0.46, 10.67], [-1.94, 1.75, 10.96], [-13.6, -1.71, 11.88], [-3.88, 1.2, 12.8], [-11.65, -4.01, 13.19], [-11.65, -0.59, 14.27], [-1.94, 0.62, 14.66], [-3.88, 3.53, 15.58], [-3.88, 0.03, 16.51], [-1.94, 1.23, 16.89], [-11.65, -1.76, 17.98], [-13.6, -0.56, 18.36], [-3.88, 2.35, 19.28], [-11.65, -1.15, 20.21], [-1.94, 0.05, 20.59], [-11.65, -2.94, 21.68], [-13.6, -1.74, 22.06], [-3.88, 1.14, 22.96], [-11.65, -2.3, 23.92], [-13.61, -1.02, 24.18], [-11.64, -3.96, 25.56], [-3.88, 3.63, 25.8], [-3.92, -0.01, 26.72], [-11.63, -3.16, 27.58], [-13.49, -1.88, 27.77], [-9.73, -5.06, 7.1], [-7.77, -3.82, 7.27], [-9.71, -0.58, 8.2], [-9.71, -4.18, 9.08], [-7.77, -2.99, 9.29], [-9.71, -5.95, 10.67], [-7.77, -4.66, 10.96], [-9.71, -1.71, 11.88], [-9.71, -5.21, 12.8], [-7.77, -4.01, 13.19], [-7.77, -0.59, 14.27], [-13.6, 0.62, 14.66], [-9.71, -2.88, 15.58], [-9.71, -6.38, 16.51], [-13.6, 1.23, 16.89], [-7.77, -1.76, 17.98], [-9.71, -0.56, 18.36], [-9.71, -4.06, 19.28], [-7.77, -1.15, 20.21], [-13.6, 0.05, 20.59], [-7.77, -2.94, 21.68], [-9.71, -1.74, 22.06], [-9.71, -5.27, 22.97], [-7.77, -2.3, 23.91], [-9.69, -1.01, 24.18], [-7.78, -3.97, 25.57], [-9.7, -2.78, 25.8], [-9.7, -6.39, 26.76], [-7.76, -3.24, 27.62], [-9.73, -1.9, 27.8], [-5.94, 3.87, 53.36], [-3.55, 3.16, 51.31], [-0.65, -0.05, 51.34], [-8.3, 4.59, 49.7], [-13.76, -0.77, 49.68], [-5.88, 3.86, 48.05], [-11.38, -1.48, 48.05], [-0.61, -0.05, 45.71], [-3.52, 3.15, 45.71], [-13.79, -0.76, 43.37], [-8.28, 4.58, 43.37], [-11.4, -1.48, 41.74], [-5.9, 3.87, 41.74], [-0.59, -0.05, 40.12], [-3.51, 3.15, 40.12], [-8.27, 4.58, 37.78], [-13.77, -0.77, 37.78], [-5.84, 3.88, 35.46], [-11.35, -1.44, 35.44], [-3.39, 3.13, 33.87], [-0.56, -0.06, 33.79], [-8.19, 4.51, 32.2], [-13.65, -0.81, 32.18], [-5.71, 3.63, 30.42], [-8.53, -4.68, 53.36], [-11.97, 1.02, 51.31], [-9.06, -2.18, 51.34], [-10.89, -3.96, 49.7], [-6.64, -2.91, 49.68], [-8.47, -4.69, 48.05], [-10.09, 2.8, 48.05], [-9.02, -2.19, 45.71], [-11.94, 1.02, 45.71], [-6.66, -2.9, 43.37], [-10.87, -3.97, 43.37], [-10.1, 2.8, 41.74], [-8.48, -4.68, 41.74], [-9.01, -2.19, 40.12], [-11.92, 1.01, 40.12], [-10.86, -3.97, 37.78], [-6.65, -2.9, 37.78], [-8.45, -4.68, 35.41], [-10.1, 2.78, 35.47], [-11.89, 1.03, 33.77], [-8.99, -2.19, 33.76], [-10.77, -3.99, 32.18], [-6.58, -2.84, 32.05], [-8.36, -4.82, 29.99], [-7.24, -0.4, 53.36], [-4.85, -1.12, 51.31], [-7.77, 2.09, 51.34], [-9.59, 0.31, 49.7], [-5.35, 1.37, 49.68], [-7.18, -0.41, 48.05], [-2.97, 0.66, 48.05], [-7.73, 2.08, 45.71], [-4.82, -1.12, 45.71], [-5.37, 1.37, 43.37], [-9.58, 0.31, 43.37], [-2.98, 0.66, 41.74], [-7.19, -0.41, 41.74], [-7.72, 2.08, 40.12], [-4.8, -1.12, 40.12], [-9.56, 0.3, 37.78], [-5.36, 1.37, 37.78], [-7.15, -0.46, 35.46], [-2.93, 0.63, 35.46], [-4.74, -1.18, 33.82], [-7.69, 2.06, 33.92], [-9.51, 0.33, 32.25], [-5.24, 1.31, 32.37], [-7.19, 0.07, 30.18]], "largest_force_eV_per_A": 0.025}, "notes_on_the_results": {"warnings": ["RbPrSe₂'s bare levels, and so the dipole, are those of its partly filled plane, and may be far from a real surface's. So may the line-up, where the crystals hardly bond.", "The comparison with measurements had no search of the whole zone, and took every spin–orbit shift from r²SCAN, so it doesn't test how the edges of Bi₂O₂Se are found here."], "why_null": "Values of valence_offset_eV, conduction_offset_eV, interface_dipole_eV and alignment that aren't known to be sound are left out."}, "run_times": ["structure search with the learned potential PET-MAD and D3 (192 atoms): 283 s on 16 vCPUs (Intel Xeon).", "r²SCAN+rVV10 potentials and edges of a bulk crystal in our DFT code, 2 runs (4 to 5 atoms): 5 to 6 s each on 16 vCPUs (AMD EPYC).", "HSE06 band edges of a bulk crystal in our DFT code (5 atoms): 6 s on 16 vCPUs (AMD EPYC).", "HSE06 band edges of a bulk crystal in our DFT code (4 atoms): 21 s on 16 vCPUs (AMD EPYC).", "r²SCAN+rVV10 relaxation of a slab in our DFT code, 3 runs (72 to 192 atoms): 131 to 1,418 s each on 16 vCPUs (AMD EPYC).", "r²SCAN+rVV10 single point of a slab in our DFT code, 3 runs (72 to 192 atoms): 74 to 565 s each on 16 vCPUs (AMD EPYC, Intel Xeon).", "HSE06 band edges of Bi₂O₂Se, at listed points and over the zone, in our DFT code (5 atoms): 14 s on 16 vCPUs (AMD EPYC).", "HSE06 band edges of Bi₂O₂Se over the zone, without and with spin–orbit coupling, each started from r²SCAN, in our DFT code (5 atoms): 34 s on 16 vCPUs (Intel Xeon).", "HSE06 band edges of RbPrSe₂, at listed points and over the zone, in our DFT code (4 atoms): 14 s on 16 vCPUs (Intel Xeon)."]}